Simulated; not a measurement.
{"series": "Wet etching by H₂O₂ with F⁻, as an oxidant, with 3 further water molecules: M(OH) with three M′H₃ groups, one of which leaves", "what_changes": "the elements M and M′", "about": "These values are gathered from the members' own records, and the series may have further members that aren't given here. A pair of members is compared in the methods that have both. The methods disagree on it if two put it in opposite orders, each by more than any stated margin, and it's otherwise too close to tell if one is within that margin. Signs are counted likewise. A percentage is null where the mean size is within the margin. Agreement between methods doesn't show that they're right.", "quantities": [{"quantity": "the free-energy barrier at 25 °C, in kJ/mol, as the largest rise from the separate reactants, their complex or an intermediate", "methods_and_checks": ["Each cluster is a free molecule, whose name gives the bond that breaks after a dash, or as atoms 1 and 2 of its SMILES, and one step's rate isn't a film's etch rate. The functionals' values are def2-TZVPD single points by PySCF 2.15.1, in SMD water unless another continuum is named, on B3LYP-D4's structures, which a learned potential proposed, and with B3LYP-D4's vibrations. Any CCSD(T) is Psi4 1.11's DLPNO, with MP2's correction to the basis limit and ωB97M-V's solvation. The separate reactants are the cluster alone, and the etchant with its waters, each at 1 mol/L but for water, which is pure. Every method's barrier is along the path whose top is the lowest found by ωB97M-V, though it may start from a minimum beside that path, and every method's highest free energy is on that same path, which needn't be the lowest by the other methods. These calculations missed their check against measurements. ωB97M-V's barriers are 13 kJ/mol (17%) off on average for molecules in water, and order 49 of 53 clearly different pairs rightly, but its differences are about as far off as the measured ones are large. Against films' etch rates it's 27 kJ/mol (30%) off for Si, Ge and their compounds, and 44 (54%) too low for metals' oxides. It orders only 24 of 35 clear pairs of films rightly, and wrongly makes nitride faster than silica in dilute HF, and Ge slower than Si in H₂O₂.", "In our oxidations by peroxides, ωB97M-V is on average 14 kJ/mol (about 12% of the barrier) above CCSD(T) at 100 highest saddles whose O–O is over 1.7 Å, by up to 49, but on average level with it at 292 shorter ones. So a barrier with a long O–O is probably too high, and its choice between two mechanisms with unlike O–O lengths is unreliable.", "The products' complex is the lowest oxidised form that was found, which may lie further steps beyond the last saddle.", "The etchant's parts start together, and the cost of bringing them together from a dilute bath is left out."], "members": [{"member": "Si(SiH₃)₂(OH)–SiH₃", "note": "Oxidation in several steps. Its zero leaves out the coming together of F⁻ and H₂O₂ from a dilute bath, whose free energy is −6 kJ/mol by ωB97M-V at 1 mol/L, from three waters round each.", "ωB97M-V": 94.9, "PBE0-D3(BJ)": 85.7, "r²SCAN-D4": 63.8, "LC-ωPBE-D3(BJ)": 118.4, "ωB97M-V in C-PCM": 79.4}, {"member": "Si(GeH₃)₂(OH)–GeH₃", "note": "Oxidation in several steps. Its zero leaves out the coming together of F⁻ and H₂O₂ from a dilute bath, whose free energy is −6 kJ/mol by ωB97M-V at 1 mol/L, from three waters round each.", "ωB97M-V": 96.1, "PBE0-D3(BJ)": 84.9, "r²SCAN-D4": 65.3, "LC-ωPBE-D3(BJ)": 125.3, "ωB97M-V in C-PCM": 76.3}, {"member": "Ge(SiH₃)₂(OH)–SiH₃", "note": "Oxidation in several steps. Its zero leaves out the coming together of F⁻ and H₂O₂ from a dilute bath, whose free energy is −6 kJ/mol by ωB97M-V at 1 mol/L, from three waters round each.", "ωB97M-V": 86.3, "PBE0-D3(BJ)": 80.0, "r²SCAN-D4": 66.9, "LC-ωPBE-D3(BJ)": 119.5, "ωB97M-V in C-PCM": 68.6}, {"member": "Ge(GeH₃)₂(OH)–GeH₃", "note": "Oxidation in several steps. Its zero leaves out the coming together of F⁻ and H₂O₂ from a dilute bath, whose free energy is −6 kJ/mol by ωB97M-V at 1 mol/L, from three waters round each.", "ωB97M-V": 146.0, "PBE0-D3(BJ)": 128.0, "r²SCAN-D4": 97.8, "LC-ωPBE-D3(BJ)": 171.4, "ωB97M-V in C-PCM": 126.0}], "agreement": {"margin": 4.0, "all methods": {"on_each_member's_sign": {"agree": 4, "disagree": 0}, "on_each_pair's_order": {"agree": 3, "disagree": 0, "too_close_to_tell": 3}}, "PBE0-D3(BJ) against ωB97M-V": {"on_each_member's_sign": {"agree": 4, "disagree": 0}, "on_each_pair's_order": {"agree": 5, "disagree": 0, "too_close_to_tell": 1}, "mean_difference": -11.2, "mean_absolute_difference_as_percent_of_the_mean_size": 10.6, "mean_absolute_difference_in_changes_between_members_as_percent_of_their_mean_size": 20.6}, "r²SCAN-D4 against ωB97M-V": {"on_each_member's_sign": {"agree": 4, "disagree": 0}, "on_each_pair's_order": {"agree": 3, "disagree": 0, "too_close_to_tell": 3}, "mean_difference": -32.4, "mean_absolute_difference_as_percent_of_the_mean_size": 30.6, "mean_absolute_difference_in_changes_between_members_as_percent_of_their_mean_size": 48.1}, "LC-ωPBE-D3(BJ) against ωB97M-V": {"on_each_member's_sign": {"agree": 4, "disagree": 0}, "on_each_pair's_order": {"agree": 4, "disagree": 0, "too_close_to_tell": 2}, "mean_difference": 27.8, "mean_absolute_difference_as_percent_of_the_mean_size": 26.3, "mean_absolute_difference_in_changes_between_members_as_percent_of_their_mean_size": 18.2}, "ωB97M-V in C-PCM against ωB97M-V": {"on_each_member's_sign": {"agree": 4, "disagree": 0}, "on_each_pair's_order": {"agree": 5, "disagree": 0, "too_close_to_tell": 1}, "mean_difference": -18.2, "mean_absolute_difference_as_percent_of_the_mean_size": 17.2, "mean_absolute_difference_in_changes_between_members_as_percent_of_their_mean_size": 8.7}}}, {"quantity": "the path's highest free energy above the separate reactants at 25 °C, in kJ/mol", "methods_and_checks": ["Each cluster is a free molecule, whose name gives the bond that breaks after a dash, or as atoms 1 and 2 of its SMILES, and one step's rate isn't a film's etch rate. The functionals' values are def2-TZVPD single points by PySCF 2.15.1, in SMD water unless another continuum is named, on B3LYP-D4's structures, which a learned potential proposed, and with B3LYP-D4's vibrations. Any CCSD(T) is Psi4 1.11's DLPNO, with MP2's correction to the basis limit and ωB97M-V's solvation. The separate reactants are the cluster alone, and the etchant with its waters, each at 1 mol/L but for water, which is pure. Every method's barrier is along the path whose top is the lowest found by ωB97M-V, though it may start from a minimum beside that path, and every method's highest free energy is on that same path, which needn't be the lowest by the other methods. These calculations missed their check against measurements. ωB97M-V's barriers are 13 kJ/mol (17%) off on average for molecules in water, and order 49 of 53 clearly different pairs rightly, but its differences are about as far off as the measured ones are large. Against films' etch rates it's 27 kJ/mol (30%) off for Si, Ge and their compounds, and 44 (54%) too low for metals' oxides. It orders only 24 of 35 clear pairs of films rightly, and wrongly makes nitride faster than silica in dilute HF, and Ge slower than Si in H₂O₂.", "In our oxidations by peroxides, ωB97M-V is on average 14 kJ/mol (about 12% of the barrier) above CCSD(T) at 100 highest saddles whose O–O is over 1.7 Å, by up to 49, but on average level with it at 292 shorter ones. So a barrier with a long O–O is probably too high, and its choice between two mechanisms with unlike O–O lengths is unreliable.", "The products' complex is the lowest oxidised form that was found, which may lie further steps beyond the last saddle.", "The etchant's parts start together, and the cost of bringing them together from a dilute bath is left out."], "members": [{"member": "Si(SiH₃)₂(OH)–SiH₃", "ωB97M-V": 94.9, "PBE0-D3(BJ)": 85.7, "r²SCAN-D4": 63.8, "LC-ωPBE-D3(BJ)": 118.4, "ωB97M-V in C-PCM": 79.4}, {"member": "Si(GeH₃)₂(OH)–GeH₃", "ωB97M-V": 96.1, "PBE0-D3(BJ)": 84.9, "r²SCAN-D4": 65.3, "LC-ωPBE-D3(BJ)": 125.3, "ωB97M-V in C-PCM": 76.3}, {"member": "Ge(SiH₃)₂(OH)–SiH₃", "ωB97M-V": 86.3, "PBE0-D3(BJ)": 80.0, "r²SCAN-D4": 66.9, "LC-ωPBE-D3(BJ)": 119.5, "ωB97M-V in C-PCM": 68.6}, {"member": "Ge(GeH₃)₂(OH)–GeH₃", "ωB97M-V": 146.0, "PBE0-D3(BJ)": 128.0, "r²SCAN-D4": 97.8, "LC-ωPBE-D3(BJ)": 171.4, "ωB97M-V in C-PCM": 126.0}], "agreement": {"margin": 4.0, "all methods": {"on_each_member's_sign": {"agree": 4, "disagree": 0}, "on_each_pair's_order": {"agree": 3, "disagree": 0, "too_close_to_tell": 3}}, "PBE0-D3(BJ) against ωB97M-V": {"on_each_member's_sign": {"agree": 4, "disagree": 0}, "on_each_pair's_order": {"agree": 5, "disagree": 0, "too_close_to_tell": 1}, "mean_difference": -11.2, "mean_absolute_difference_as_percent_of_the_mean_size": 10.6, "mean_absolute_difference_in_changes_between_members_as_percent_of_their_mean_size": 20.6}, "r²SCAN-D4 against ωB97M-V": {"on_each_member's_sign": {"agree": 4, "disagree": 0}, "on_each_pair's_order": {"agree": 3, "disagree": 0, "too_close_to_tell": 3}, "mean_difference": -32.4, "mean_absolute_difference_as_percent_of_the_mean_size": 30.6, "mean_absolute_difference_in_changes_between_members_as_percent_of_their_mean_size": 48.1}, "LC-ωPBE-D3(BJ) against ωB97M-V": {"on_each_member's_sign": {"agree": 4, "disagree": 0}, "on_each_pair's_order": {"agree": 4, "disagree": 0, "too_close_to_tell": 2}, "mean_difference": 27.8, "mean_absolute_difference_as_percent_of_the_mean_size": 26.3, "mean_absolute_difference_in_changes_between_members_as_percent_of_their_mean_size": 18.2}, "ωB97M-V in C-PCM against ωB97M-V": {"on_each_member's_sign": {"agree": 4, "disagree": 0}, "on_each_pair's_order": {"agree": 5, "disagree": 0, "too_close_to_tell": 1}, "mean_difference": -18.2, "mean_absolute_difference_as_percent_of_the_mean_size": 17.2, "mean_absolute_difference_in_changes_between_members_as_percent_of_their_mean_size": 8.7}}}]}